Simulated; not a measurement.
{"material": "R-3m Bi₂GeTe₄(0001) on P6₃/mmc MoSe₂(0001)", "family": "junctions of semiconductors and insulators", "design": {"substrate": "MoSe2", "film": "Bi2GeTe4", "fit": 1}, "method": "One abrupt interface between two stoichiometric slabs in vacuum, at 0 K, with the film strained to the substrate. Indices are on the axes of each space group's standard setting. Each crystal was relaxed beforehand in r²SCAN+rVV10 in VASP. The learned potential PET-MAD ranked its faces and endings, and with D3 chose the arrangement, and but for magnetic metals and some other magnets set the film's thinning and inner displacements and each slab's far face, which DFT holds as they are. r²SCAN+rVV10 in our DFT code (PAW, 480 eV, dipole correction) relaxed up to 6 Å on each side of the interface, and the same atoms of each slab alone, for up to three pairs of endings. The values are those of the pair with the highest work of separation less the cost of its two cuts, which is the potential's less what the bare slabs gain in DFT. Band edges are those of the unstrained bulk crystals in HSE06, plus any spin–orbit shift, lined up by the atoms' potentials in each slab's middle, and followed to the interface along any field there. The spin–orbit shifts of Bi₂GeTe₄ are HSE06's own, on that build. They're how far the whole zone's edges move, against the mean potential, when the coupling is turned on. The spin–orbit shifts of MoSe₂ are from r²SCAN in VASP.", "check_against_measurements": {"summary": "The valence offsets were compared with published measurements on 103 pairs, whatever face was measured, and the conduction offsets on 40, many of them derived from measured gaps. They were 0.91 and 0.93 eV off (root mean square). Half of the valence offsets were within 0.38 eV, but 19 missed by over 1 eV, and the worst by 3.9 eV. Sorted afterwards, those with a face that is said to be made neutral by a partly filled plane, or with a warning of a field, did no better than predicting no change, and those with a gap of over 6 eV were about 1.2 eV off. The work and the dipole are unchecked. About a fifth of the library was added after this comparison: most of its magnets, ordered alloys and semimetals, every crystal of over 24 atoms, and those with Pr, Nd or a noble gas.", "properties": {"valence offset": {"bar": "missed, with a mean error in a change of 0.92 eV, against a bar of 0.35 and 1.76 for predicting no change", "least_change_taken_as_resolved": "0.95 eV"}, "conduction offset": {"bar": "missed, with a mean error in a change of 0.70 eV, against a bar of 0.35 and 1.42 for predicting no change", "least_change_taken_as_resolved": "0.95 eV"}}}, "known_limit": "Our DFT code often warns that a k-mesh, which is shifted off Γ, lacks the crystal's symmetry. For 107 bulk crystals with that warning, the HSE06 gaps were within 0.1 eV of VASP's. Its effect on the slabs is untested.", "warnings": ["Nothing tests how far the two crystals would react in time, or whether this interface could be grown. Other faces, endings or oxygen contents can give very different values."], "caution": "Some of these results are doubtful; see the notes after them.", "substrate": {"formula": "MoSe2", "space_group": "P6_3/mmc", "lattice_lengths_A": [3.31, 3.31, 13.126], "face": "(0001)", "cells_in_the_ending": 1, "outer_planes_before_relaxing": "Se, Mo at 1.7 Å", "on_the_relaxed_bare_face": "each element's outermost atom lies at a depth of 0.0 Å for Se and 1.7 Å for Mo", "hse06_gap_eV": 1.39, "r2scan_rvv10_gap_without_spin_orbit_coupling_eV": 1.0, "spin_orbit_coupling_included": true, "bare_ionisation_energy_eV": 5.4, "bare_electron_affinity_eV": 4.01}, "film": {"formula": "Bi2GeTe4", "space_group": "R-3m", "lattice_lengths_A": [4.333, 4.333, 42.277], "face": "(0001)", "cells_in_the_ending": 1, "outer_planes_before_relaxing": "Te, Bi at 1.7 Å", "on_the_relaxed_bare_face": "each element's outermost atom lies at a depth of 0.0 Å for Te, 1.7 Å for Bi and 5.4 Å for Ge", "note": "The lattice lengths are the unstrained crystal's, and the bare levels the strained film's.", "hse06_gap_eV": 0.11, "r2scan_rvv10_gap_without_spin_orbit_coupling_eV": 0.88, "spin_orbit_coupling_included": true, "bare_ionisation_energy_eV": 5.18, "bare_electron_affinity_eV": 5.07}, "fit": "4 cells of Bi₂GeTe₄(0001) on 7 of MoSe₂(0001), with [2-1-10] along [5-4-10], in 66.4 Å² and 140 atoms; the film is strained by +1.1% and +1.1% in the plane and −0.5% along its normal", "values": {"valence_offset_eV": 0.18, "conduction_offset_eV": -1.1, "work_of_separation_J_per_m2": 0.27, "shortest_distance_across_A": 3.68, "interface_dipole_eV": -0.03, "alignment": "straddling (type I), with the lower conduction edge in Bi₂GeTe₄ and the higher valence edge in Bi₂GeTe₄"}, "standard_errors": {}, "definitions": {"valence_offset_eV": "The film's valence edge less the substrate's.", "conduction_offset_eV": "The film's conduction edge less the substrate's.", "work_of_separation_J_per_m2": "The energy to part the interface into two relaxed slabs, with the film still strained.", "shortest_distance_across_A": "The shortest distance between an atom of the substrate and one of the film.", "interface_dipole_eV": "How far joining raises the film's levels against the substrate's, from where a common vacuum level puts them."}, "search": ["the learned potential PET-MAD, with D3's dispersion, relaxed 32 placings, and has a work of separation of 0.28 J/m² for this one", "MoSe₂ ends, before relaxing and in one cell of its face, in Se, Mo at 1.7 Å", "Bi₂GeTe₄ ends, before relaxing and in one cell of its face, in Te, Bi at 1.7 Å"], "other_endings": [], "bonding": "shortest distance across 3.68 Å (Te–Se, the film's atom first); contacts within 1.17 times their covalent radii and 0.7 Å of both atoms' shortest: none", "structure": {"cell_A": [[-1.655, 8.6, 0.0], [-6.62, -5.733, 0.0], [0.0, 0.0, 64.8]], "symbols": "Se Mo Se Se Mo Se Se Mo Se Se Mo Se Se Mo Se Se Mo Se Se Mo Se Se Mo Se Se Mo Se Se Mo Se Se Mo Se Se Mo Se Se Mo Se Se Mo Se Se Mo Se Se Mo Se Se Mo Se Se Mo Se Se Mo Se Se Mo Se Se Mo Se Se Mo Se Se Mo Se Se Mo Se Se Mo Se Se Mo Se Se Mo Se Se Mo Se Te Bi Te Ge Te Bi Te Te Bi Te Ge Te Bi Te Te Bi Te Ge Te Bi Te Te Bi Te Ge Te Bi Te Te Bi Te Ge Te Bi Te Te Bi Te Ge Te Bi Te Te Bi Te Ge Te Bi Te Te Bi Te Ge Te Bi Te", "substrate_atoms": 84, "positions_from_the_learned_potential_A": [[-3.31, -1.91, 6.67], [-4.96, -0.96, 8.32], [-3.31, -1.91, 9.97], [-4.96, -0.96, 13.25], [-3.31, -1.91, 14.91], [-4.96, -0.96, 16.57], [-3.31, -1.91, 19.82], [-4.96, -0.96, 21.48], [-3.31, -1.91, 23.14], [-4.97, -0.95, 26.41], [-3.32, -1.92, 28.05], [-4.97, -0.96, 29.72], [-4.96, 0.96, 6.67], [-6.62, 1.91, 8.32], [-4.96, 0.95, 9.97], [-6.62, 1.91, 13.25], [-4.96, 0.96, 14.91], [-6.62, 1.91, 16.57], [-4.96, 0.96, 19.82], [-6.62, 1.91, 21.48], [-4.96, 0.96, 23.14], [-6.62, 1.91, 26.41], [-4.97, 0.95, 28.07], [-6.63, 1.91, 29.71], [-1.65, 0.96, 6.67], [-3.31, 1.91, 8.32], [-1.65, 0.95, 9.97], [-3.31, 1.91, 13.25], [-1.66, 0.96, 14.91], [-3.31, 1.91, 16.57], [-1.66, 0.96, 19.82], [-3.31, 1.91, 21.48], [-1.66, 0.96, 23.14], [-3.31, 1.9, 26.41], [-1.66, 0.95, 28.06], [-3.31, 1.91, 29.71], [-3.31, 3.82, 6.67], [-4.96, 4.78, 8.32], [-3.31, 3.82, 9.97], [-4.96, 4.78, 13.25], [-3.31, 3.82, 14.91], [-4.96, 4.78, 16.57], [-3.31, 3.82, 19.82], [-4.96, 4.78, 21.48], [-3.31, 3.82, 23.14], [-4.97, 4.77, 26.4], [-3.31, 3.81, 28.05], [-4.96, 4.77, 29.7], [-6.62, 3.82, 6.67], [-6.62, -3.82, 8.32], [-6.62, 3.82, 9.97], [-6.62, -3.82, 13.25], [-6.62, 3.82, 14.91], [-6.62, -3.82, 16.57], [-6.62, 3.82, 19.82], [-6.62, -3.82, 21.48], [-6.62, 3.82, 23.14], [-6.62, -3.83, 26.41], [-6.62, 3.82, 28.06], [-6.62, -3.83, 29.72], [-6.62, -1.91, 6.67], [-1.65, 4.78, 8.32], [-6.62, -1.91, 9.97], [-1.66, 4.78, 13.25], [-6.62, -1.91, 14.91], [-1.66, 4.78, 16.57], [-6.62, -1.91, 19.82], [-1.66, 4.78, 21.48], [-6.62, -1.91, 23.14], [-1.65, 4.77, 26.4], [-6.62, -1.92, 28.06], [-1.66, 4.79, 29.69], [-1.65, 6.69, 6.67], [-1.65, -0.96, 8.32], [-1.65, 6.69, 9.97], [-1.66, -0.96, 13.25], [-1.66, 6.69, 14.91], [-1.66, -0.96, 16.57], [-1.66, 6.69, 19.82], [-1.66, -0.96, 21.48], [-1.66, 6.69, 23.14], [-1.66, -0.96, 26.4], [-1.65, 6.69, 28.05], [-1.67, -0.97, 29.7], [-6.62, -3.74, 58.13], [-4.97, 1.03, 56.42], [-2.49, 1.51, 54.33], [-6.62, -3.75, 52.7], [-4.97, 1.03, 51.05], [-2.49, 1.51, 48.98], [-6.62, -3.74, 47.25], [-1.66, 3.9, 44.12], [-2.49, 1.51, 42.4], [-6.62, -3.75, 40.32], [-0.83, -0.4, 38.68], [-2.49, 1.52, 37.06], [-6.62, -3.74, 35.0], [-0.8, -0.38, 33.26], [-4.14, 3.42, 58.13], [-0.83, -0.4, 56.42], [-6.62, 2.95, 54.33], [-4.14, 3.42, 52.7], [-0.83, -0.4, 51.05], [-6.62, 2.94, 48.98], [-4.14, 3.42, 47.25], [-4.14, -3.27, 44.12], [-6.62, 2.94, 42.4], [-4.14, 3.42, 40.32], [-4.97, 1.03, 38.68], [-6.62, 2.93, 37.05], [-4.15, 3.42, 34.97], [-4.96, 1.03, 33.25], [-7.45, 0.56, 58.13], [-4.14, -3.27, 56.42], [-3.31, 5.81, 54.33], [-7.45, 0.55, 52.7], [-4.14, -3.27, 51.05], [-3.31, 5.81, 48.98], [-7.45, 0.55, 47.25], [-0.83, -0.4, 44.12], [-3.31, 5.81, 42.4], [-7.45, 0.55, 40.32], [-1.66, 3.9, 38.68], [-3.31, 5.81, 37.05], [-7.44, 0.55, 34.97], [-1.65, 3.87, 33.27], [-3.31, -0.88, 58.13], [-1.66, 3.9, 56.42], [-5.8, -1.35, 54.33], [-3.31, -0.88, 52.7], [-1.66, 3.9, 51.05], [-5.8, -1.36, 48.98], [-3.31, -0.88, 47.25], [-4.97, 1.03, 44.12], [-5.8, -1.36, 42.4], [-3.31, -0.88, 40.32], [-4.14, -3.27, 38.68], [-5.78, -1.35, 37.06], [-3.3, -0.88, 34.97], [-4.16, -3.25, 33.26]], "relaxed_positions_A": [[-3.31, -1.91, 6.67], [-4.96, -0.96, 8.32], [-3.31, -1.91, 9.97], [-4.96, -0.96, 13.25], [-3.31, -1.91, 14.91], [-4.96, -0.96, 16.57], [-3.31, -1.91, 19.82], [-4.96, -0.96, 21.48], [-3.31, -1.91, 23.14], [-4.97, -0.96, 26.39], [-3.31, -1.92, 28.04], [-4.96, -0.96, 29.71], [-4.96, 0.96, 6.67], [-6.62, 1.91, 8.32], [-4.96, 0.95, 9.97], [-6.62, 1.91, 13.25], [-4.96, 0.96, 14.91], [-6.62, 1.91, 16.57], [-4.96, 0.96, 19.82], [-6.62, 1.91, 21.48], [-4.96, 0.96, 23.14], [-6.62, 1.91, 26.39], [-4.97, 0.95, 28.06], [-6.63, 1.91, 29.71], [-1.65, 0.96, 6.67], [-3.31, 1.91, 8.32], [-1.65, 0.95, 9.97], [-3.31, 1.91, 13.25], [-1.66, 0.96, 14.91], [-3.31, 1.91, 16.57], [-1.66, 0.96, 19.82], [-3.31, 1.91, 21.48], [-1.66, 0.96, 23.14], [-3.31, 1.9, 26.39], [-1.66, 0.95, 28.05], [-3.31, 1.91, 29.71], [-3.31, 3.82, 6.67], [-4.96, 4.78, 8.32], [-3.31, 3.82, 9.97], [-4.96, 4.78, 13.25], [-3.31, 3.82, 14.91], [-4.96, 4.78, 16.57], [-3.31, 3.82, 19.82], [-4.96, 4.78, 21.48], [-3.31, 3.82, 23.14], [-4.97, 4.77, 26.39], [-3.31, 3.82, 28.04], [-4.96, 4.77, 29.69], [-6.62, 3.82, 6.67], [-6.62, -3.82, 8.32], [-6.62, 3.82, 9.97], [-6.62, -3.82, 13.25], [-6.62, 3.82, 14.91], [-6.62, -3.82, 16.57], [-6.62, 3.82, 19.82], [-6.62, -3.82, 21.48], [-6.62, 3.82, 23.14], [-6.62, -3.82, 26.4], [-6.62, 3.82, 28.05], [-6.62, -3.82, 29.71], [-6.62, -1.91, 6.67], [-1.65, 4.78, 8.32], [-6.62, -1.91, 9.97], [-1.66, 4.78, 13.25], [-6.62, -1.91, 14.91], [-1.66, 4.78, 16.57], [-6.62, -1.91, 19.82], [-1.66, 4.78, 21.48], [-6.62, -1.91, 23.14], [-1.65, 4.78, 26.38], [-6.62, -1.91, 28.05], [-1.66, 4.79, 29.69], [-1.65, 6.69, 6.67], [-1.65, -0.96, 8.32], [-1.65, 6.69, 9.97], [-1.66, -0.96, 13.25], [-1.66, 6.69, 14.91], [-1.66, -0.96, 16.57], [-1.66, 6.69, 19.82], [-1.66, -0.96, 21.48], [-1.66, 6.69, 23.14], [-1.66, -0.96, 26.39], [-1.66, 6.69, 28.04], [-1.66, -0.97, 29.69], [-6.62, -3.73, 58.14], [-4.96, 1.05, 56.42], [-2.48, 1.53, 54.33], [-6.62, -3.73, 52.7], [-4.96, 1.05, 51.06], [-2.48, 1.52, 48.98], [-6.62, -3.73, 47.25], [-1.65, 3.91, 44.12], [-2.48, 1.52, 42.4], [-6.62, -3.73, 40.32], [-0.82, -0.39, 38.68], [-2.49, 1.51, 37.04], [-6.62, -3.74, 34.99], [-0.81, -0.39, 33.25], [-4.13, 3.44, 58.14], [-0.82, -0.39, 56.42], [-6.62, 2.96, 54.33], [-4.13, 3.43, 52.7], [-0.82, -0.39, 51.06], [-6.62, 2.96, 48.98], [-4.13, 3.43, 47.25], [-4.13, -3.25, 44.12], [-6.62, 2.95, 42.4], [-4.13, 3.43, 40.32], [-4.96, 1.04, 38.68], [-6.62, 2.93, 37.04], [-4.14, 3.43, 34.96], [-4.97, 1.02, 33.23], [-7.44, 0.57, 58.14], [-4.13, -3.25, 56.42], [-3.31, 5.83, 54.33], [-7.44, 0.57, 52.7], [-4.13, -3.25, 51.06], [-3.31, 5.82, 48.98], [-7.44, 0.57, 47.25], [-0.82, -0.39, 44.12], [-3.31, 5.82, 42.4], [-7.44, 0.57, 40.32], [-1.65, 3.91, 38.68], [-3.31, 5.8, 37.03], [-7.44, 0.56, 34.96], [-1.66, 3.87, 33.26], [-3.31, -0.86, 58.14], [-1.65, 3.91, 56.42], [-5.79, -1.34, 54.33], [-3.31, -0.87, 52.7], [-1.65, 3.91, 51.06], [-5.79, -1.34, 48.98], [-3.31, -0.86, 47.25], [-4.96, 1.04, 44.12], [-5.79, -1.35, 42.4], [-3.31, -0.87, 40.32], [-4.13, -3.26, 38.68], [-5.79, -1.35, 37.04], [-3.31, -0.86, 34.96], [-4.16, -3.26, 33.25]], "largest_force_eV_per_A": 0.028}, "notes_on_the_results": {"warnings": ["Spin–orbit coupling may close or invert Bi₂GeTe₄'s gap, so its edges may be out by a few tenths of an eV.", "The comparison with measurements had no search of the whole zone, and took every spin–orbit shift from r²SCAN, so it doesn't test how the edges of Bi₂GeTe₄ are found here."]}, "run_times": ["structure search with the learned potential PET-MAD and D3 (140 atoms): 132 s on 16 vCPUs (AMD EPYC).", "r²SCAN+rVV10 potentials and edges of a bulk crystal in our DFT code, 2 runs (6 to 7 atoms): 5 to 7 s each on 16 vCPUs (AMD EPYC).", "HSE06 band edges of a bulk crystal in our DFT code, 2 runs (6 to 7 atoms): 9 to 14 s each on 16 vCPUs (AMD EPYC).", "r²SCAN+rVV10 relaxation of a slab in our DFT code, 3 runs (56 to 140 atoms): 60 to 350 s each on 16 vCPUs (AMD EPYC, Intel Xeon).", "r²SCAN+rVV10 single point of a slab in our DFT code (140 atoms): 318 s on 60 vCPUs (Intel Xeon).", "r²SCAN+rVV10 single point of a slab in our DFT code, 2 runs (56 to 84 atoms): 51 to 98 s each on 16 vCPUs (AMD EPYC).", "HSE06 band edges of MoSe₂, at listed points and over the zone, in our DFT code (6 atoms): 13 s on 16 vCPUs (AMD EPYC).", "HSE06 band edges of Bi₂GeTe₄, at listed points and over the zone, in our DFT code (7 atoms): 21 s on 16 vCPUs (Intel Xeon).", "HSE06 band edges of Bi₂GeTe₄ over the zone, without and with spin–orbit coupling, each started from r²SCAN, in our DFT code (7 atoms): 93 s on 16 vCPUs (Intel Xeon)."]}